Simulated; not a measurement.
{"series": "Adsorption of CH4 on bare Al₂O₃", "what_changes": "its form and face", "about": "These values are gathered from the members' own records, and the series may have further members that aren't given here. A pair of members is compared in the methods that have both. The methods disagree on it if two put it in opposite orders, each by more than any stated margin, and it's otherwise too close to tell if one is within that margin. Signs are counted likewise. A percentage is null where the mean size is within the margin. Agreement between methods doesn't show that they're right.", "quantities": [{"quantity": "adsorption energy, in eV", "methods_and_checks": ["Plane-wave PAW DFT, with one adsorbate in a periodic slab's cell. A learned potential proposed the poses, r²SCAN+rVV10 relaxed the best, and the other functionals took its lowest structure, which they relaxed again on metals and left as it was elsewhere, so another form may be lower in them. Each value is for the lowest structure found in which the adsorbate stays whole, counted from the clean slab and the free adsorbate, and is negative for binding. A member that reacted in every start, or in effect in its lowest structure, is missing. Reactions weren't searched for and no barrier was calculated, so a member with no remark on a lower product may be only metastable too. Members can also differ in their cell, as each one's coverage shows, and unlike surfaces in their slab's thickness and in how fully they're ended."], "members": [{"member": "bare α-Al₂O₃(0001)", "note": "0.7 per nm²; C partly bonded to the surface's Al at 2.38 Å", "r²SCAN+rVV10": -0.38, "rev-vdW-DF2": -0.29, "RPBE-D3": -0.26, "HSE06-D3": -0.4, "ωB97M-V": -0.37}, {"member": "bare α-Al₂O₃(1-102)", "note": "0.8 per nm²; no bond to the surface", "r²SCAN+rVV10": -0.31, "rev-vdW-DF2": -0.24, "RPBE-D3": -0.25, "HSE06-D3": -0.34, "ωB97M-V": -0.33}, {"member": "bare amorphous Al₂O₃", "note": "0.9 per nm²; no bond to the surface; its class is unchecked against measurements. ", "r²SCAN+rVV10": -0.28, "rev-vdW-DF2": -0.22, "RPBE-D3": -0.22, "HSE06-D3": -0.28, "ωB97M-V": -0.27}], "agreement": {"margin": 0.05, "all methods": {"on_each_member's_sign": {"agree": 3, "disagree": 0}, "on_each_pair's_order": {"agree": 0, "disagree": 0, "too_close_to_tell": 3}}, "rev-vdW-DF2 against r²SCAN+rVV10": {"on_each_member's_sign": {"agree": 3, "disagree": 0}, "on_each_pair's_order": {"agree": 1, "disagree": 0, "too_close_to_tell": 2}, "mean_difference": 0.0733, "mean_absolute_difference_as_percent_of_the_mean_size": 22.7, "mean_absolute_difference_in_changes_between_members_as_percent_of_their_mean_size": 30.0}, "RPBE-D3 against r²SCAN+rVV10": {"on_each_member's_sign": {"agree": 3, "disagree": 0}, "on_each_pair's_order": {"agree": 0, "disagree": 0, "too_close_to_tell": 3}, "mean_difference": 0.08, "mean_absolute_difference_as_percent_of_the_mean_size": 24.7, "mean_absolute_difference_in_changes_between_members_as_percent_of_their_mean_size": 60.0}, "HSE06-D3 against r²SCAN+rVV10": {"on_each_member's_sign": {"agree": 3, "disagree": 0}, "on_each_pair's_order": {"agree": 2, "disagree": 0, "too_close_to_tell": 1}, "mean_difference": -0.0167, "mean_absolute_difference_as_percent_of_the_mean_size": 5.2, "mean_absolute_difference_in_changes_between_members_as_percent_of_their_mean_size": 30.0}, "ωB97M-V against r²SCAN+rVV10": {"on_each_member's_sign": {"agree": 3, "disagree": 0}, "on_each_pair's_order": {"agree": 1, "disagree": 0, "too_close_to_tell": 2}, "mean_difference": 0.0, "mean_absolute_difference_as_percent_of_the_mean_size": 4.1, "mean_absolute_difference_in_changes_between_members_as_percent_of_their_mean_size": 30.0}}}]}